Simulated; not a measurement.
{"film": "amorphous In–Zn oxide (In:Zn = 1:1)", "defect": "one H in an oxygen vacancy", "series": "Single H atoms in oxygen vacancies in amorphous In–Zn oxide (In:Zn = 1:1), from site to site", "method": "Plane-wave PAW DFT in our DFT code, at the one k-point (¼, ¼, ¼) and at the film's own fixed lattice. r²SCAN found the structures, with the middle of a smooth cutoff at 330 eV in the searches and then at 540 eV. HSE06, DD-PBE0 and HISS are single points at those structures, at 510 eV. DD-PBE0 has 1/ε∞ = 0.248 of exact exchange, by the film's calculated ε∞, and HISS is a double range-separated hybrid. An even number of electrons was relaxed without spin, and then tested for a lower magnetic state in r²SCAN, but in the hybrids only at saddles with a narrow gap. \"HSE06, relaxed\" is no single point, but has each structure converged again in HSE06. At each charge DFT relaxed starting structures about the site, and for a full shell that stayed there a learned potential proposed more. The lowest form at the site was taken, which needn't be the lowest in the cell. Where hops were searched, it then settled, step by step, into any lower minimum that it reaches with its electrons kept, either over less than 0.2 eV or, if that minimum is no hop away, by a way no higher than its lowest hop. Values are for the settled form unless they say otherwise. Only forms with the H on metal were searched, and a hydroxyl beside trapped electrons may lie lower. Further electrons count as the defect's if a metal within 4.2 Å of the H has a good share of them, so their trap may be a new bond beside it. Some starts at −1 moved metals or an O by 1 to 3 Å to make room for one, and how fast such a form arises is unknown. The learned potential followed up only the first round of those starts, and only where that gave a new or lower form. A hop moves an O or H by over 1.5 Å to another site, or changes what an H is bonded to. It keeps any trapped electrons at every minimum and saddle on its way, and in r²SCAN has a barrier back of at least 0.15 eV. Its barrier is r²SCAN's highest saddle over the start, with no zero-point energy or correction for images. Where it has several, those within 0.1 eV of that one were tested too, and some lower ones, as where its prefactor is large. Its rate adds the waiting time over any of them that lengthens the wait by a quarter or more in some method. An untested one may still be the slowest. A rate is along that one way, and counts no time in any minimum but the start. A hop's end may fall further. A single hop may be undone, so these aren't the activation energies of diffusion. Climbing-image nudged elastic bands (NEBs) ran towards the likeliest neighbouring minima. A saddle was sought at each hump, and any that converged was relaxed down both sides, until saddles, or NEBs with no hump, joined the two ends, or a few rounds had run. The lowest hops found are given, with each sort of end in turn. Rates are from harmonic transition-state theory with quantum modes and no thermal expansion, times Skodje and Truhlar's tunnelling factor for a parabolic barrier. A prefactor is one saddle's rate divided by exp(−barrier/kT), so it includes the zero-point energy, which the barrier leaves out. Every method's rate has r²SCAN's prefactor, in which any other mode within 15 cm⁻¹ of zero counts as 15. The modes are the whole cell's, at the lower cutoff. Structures and charges are r²SCAN's. In, Ga and Zn count as bonded to O within 2.65, 2.35 and 2.5 Å, and to H within 2.45, 2.2 and 2.25. A bond to O is broken or made if it passes that by 0.15 Å on both sides. Coordinates are in Å from the O, the vacant site, the H or the middle of two H.", "film's_making": "The film is modelled by 7 cubic, periodic and stoichiometric cells of 162 atoms, with no surface and no hydrogen of their own. A learned potential cooled each from a melt, at 10 K/ps from 1,900 to 700 K, at no pressure. 5 more of this film's cells were dropped for beginning to crystallise. r²SCAN relaxed the cells to zero pressure, though a cube keeps a shear stress of about 1 GPa, and aged them: it put a vacancy (neutral, and +2) or a proton at each O, or a hydride beside each metal atom, relaxed, undid that and relaxed again, and kept any form that was over 0.04 eV lower with no O–O or metal–metal bond. A wider search can still find lower ones. A sputtered or ALD film isn't made so, and its structure may differ.", "known_errors": "At 34 sites r²SCAN's search was repeated with twice the effort and another seed. Of their 50 lowest barriers, 37 stayed within 0.05 eV. The rest moved by a median of 24%, and three several-fold, mostly as the defect began in another form. At the full cutoff and with opposite finite differences, 12 hops' r²SCAN prefactors moved by 0.08 of a decade (root mean square; 20%), but the harmonic approximation itself wasn't tested. Converged again in cells eight times as large, in r²SCAN at the lower cutoff, 61 barriers moved by 0.10 eV (root mean square; 12% of their mean), and most where the defect rearranges the film widely. Nine more had saddles whose filled level lay over r²SCAN's conduction edge or within 0.3 eV of it, and at least four of those ionised. Even with their electrons kept at the defect, the nine fell by 25% on average (17% in HSE06 at those structures), and two by over 75%. At the same structures, 31 r²SCAN barriers differed in VASP by 0.05 eV (root mean square; 6%). Against the RPA at the same structures, 36 barriers of defects with H were on average 12% lower in r²SCAN, and 7 to 8% in HSE06 and DD-PBE0, while HISS's scattered by 12%. For 24 of bare vacancies, the root mean square difference was 5% in HSE06 and DD-PBE0, 10% in r²SCAN and 14% in HISS.", "lab_check": "We found no measured barrier or rate that is known to be this defect's, so these values are unchecked. Models of films' anneals and transistors' drift that were built on like calculations have missed their tests against measurements.", "cell": {"atoms": "In36 Zn36 O90", "side_Å": 12.79, "film's_density_g/cm³": 6.32}, "site": "cell 5, site 127 (InZn2), an O that was chosen at random, apart from its cell's others", "charges": [{"charge": "+1", "start": {"vacant_O_site_in_the_perfect_film": {"its_metals_(and_how_many_O_each_has)": "Zn at 1.84 Å (4 O), Zn at 1.90 Å (4 O), In at 2.09 Å (5 O)", "Bader_charge_e": -1.26, "electron's_potential_energy_over_the_mean_at_O_eV": 0.63}, "hydrogen_is": "H on metal", "hydrogen": [{"nearest_O_Å": 2.828, "its_metals": "Zn at 1.60 Å (3 O), Zn at 1.71 Å (3 O)", "Bader_charge_e": -0.4}]}, "search": "36 relaxations at neighbouring places, 17 NEBs and 20 saddles", "hops": [{"hop": "from H on metal to a hydroxyl", "saddles_on_the_way": 1, "H_moves_Å": [1.87], "film's_change": {"furthest_move": "In by 0.19 Å"}, "saddle": {"its_unstable_mode_moves_most": "H", "hydrogen": [{"nearest_O_Å": 1.469, "its_metals": "Zn at 1.95 Å (3 O), Zn at 2.23 Å (3 O)", "Bader_charge_e": 0.07}], "atoms_within_3.5_Å_of_the_moving_H_xyz": "H 0.00 0.00 0.00; O -0.91 -0.63 0.97; Zn 0.52 1.43 -1.22; Zn 1.61 -0.87 -1.28; O 0.88 -2.51 -0.43; O 1.86 -0.76 2.06; In -1.12 -2.71 0.29; In -2.80 0.50 0.94; In 0.03 -0.99 2.98; O -1.14 2.64 -1.39; In 2.48 1.17 1.87", "imaginary_wavenumber_cm⁻¹": 1369}, "end": {"hydrogen_is": "a hydroxyl", "hydrogen": [{"nearest_O_Å": 0.982, "next_O_Å": 2.6, "between_those_O_Å": 2.97, "nearest_O's_metals": "In at 2.24 Å (5 O), In at 2.28 Å (6 O), In at 2.32 Å (6 O)", "Bader_charge_e": 0.56}], "trapped_electrons": {"of_the_highest_filled_level": "Zn with 3 O has 21% (and gains 0.61 e), Zn with 3 O has 16% (and gains 0.41 e)", "closest_of_those_metals": "Zn–Zn at 2.50 Å, against 3.01 in the perfect film"}}, "end_over_the_start_eV": {"r²SCAN": 0.21, "HSE06": 0.23, "DD-PBE0": 0.25, "HISS": 0.48, "HSE06, relaxed": 0.19}, "barrier_eV": {"r²SCAN": 1.13, "HSE06": 1.25, "DD-PBE0": 1.26, "HISS": 1.6, "HSE06, relaxed": 1.25}, "barrier's_range_across_methods": {"eV": 0.48, "percent_of_their_mean": 37}, "zero-point_change_eV": -0.13, "rates": {"100 °C": {"prefactor_THz": 5400.0, "log10_of_the_rate_per_second": {"r²SCAN": 0.5, "HSE06": -1.2, "DD-PBE0": -1.3, "HISS": -5.9, "HSE06, relaxed": -1.2}, "range_in_decades": 6.4, "H's_rate_over_D's": 5.9}, "250 °C": {"prefactor_THz": 1000.0, "log10_of_the_rate_per_second": {"r²SCAN": 4.2, "HSE06": 2.9, "DD-PBE0": 2.9, "HISS": -0.4, "HSE06, relaxed": 3.0}, "range_in_decades": 4.6, "H's_rate_over_D's": 2.6}, "400 °C": {"prefactor_THz": 560.0, "log10_of_the_rate_per_second": {"r²SCAN": 6.3, "HSE06": 5.4, "DD-PBE0": 5.3, "HISS": 2.8, "HSE06, relaxed": 5.4}, "range_in_decades": 3.6, "H's_rate_over_D's": 2.0}}}, {"hop": "from H on metal to a hydroxyl", "saddles_on_the_way": 1, "H_moves_Å": [1.64], "film's_change": {"furthest_move": "O by 0.47 Å", "bonds_broken": "1 Zn–O", "bonds_made": "1 Zn–O"}, "saddle": {"its_unstable_mode_moves_most": "H", "hydrogen": [{"nearest_O_Å": 1.384, "next_O_Å": 2.62, "between_those_O_Å": 2.93, "nearest_O's_metals": "In at 2.09 Å (4 O), In at 2.18 Å (6 O), In at 2.19 Å (5 O)", "its_metals": "Zn at 1.93 Å (3 O), Zn at 2.15 Å (3 O)", "Bader_charge_e": 0.1}], "atoms_within_3.5_Å_of_the_moving_H_xyz": "H 0.00 0.00 0.00; O 0.39 -0.48 1.24; Zn 0.52 -0.85 -1.65; Zn -0.44 1.47 -1.49; In 1.40 1.31 1.57; O -0.31 -2.48 -0.78; O -2.39 -0.86 0.92; O 2.30 -1.33 -0.66; In 1.17 -2.48 0.80; In -1.20 -1.00 2.64; O 0.07 2.83 1.73", "imaginary_wavenumber_cm⁻¹": 1432}, "end": {"hydrogen_is": "a hydroxyl", "hydrogen": [{"nearest_O_Å": 0.989, "next_O_Å": 2.14, "between_those_O_Å": 2.74, "nearest_O's_metals": "In at 2.14 Å (4 O), In at 2.21 Å (6 O), In at 2.25 Å (5 O)", "Bader_charge_e": 0.59}], "trapped_electrons": {"of_the_highest_filled_level": "Zn with 3 O has 22% (and gains 0.56 e), Zn with 3 O has 17% (and gains 0.43 e)", "closest_of_those_metals": "Zn–Zn at 2.52 Å, against 3.01 in the perfect film"}}, "end_over_the_start_eV": {"r²SCAN": 0.72, "HSE06": 0.79, "DD-PBE0": 0.81, "HISS": 1.15, "HSE06, relaxed": 0.78}, "barrier_eV": {"r²SCAN": 1.38, "HSE06": 1.53, "DD-PBE0": 1.54, "HISS": 1.9, "HSE06, relaxed": 1.53}, "barrier's_range_across_methods": {"eV": 0.52, "percent_of_their_mean": 33}, "zero-point_change_eV": -0.12, "rates": {"100 °C": {"prefactor_THz": 6500.0, "log10_of_the_rate_per_second": {"r²SCAN": -2.8, "HSE06": -4.8, "DD-PBE0": -4.9, "HISS": -9.9, "HSE06, relaxed": -4.8}, "range_in_decades": 7.0, "H's_rate_over_D's": 6.2}, "250 °C": {"prefactor_THz": 1100.0, "log10_of_the_rate_per_second": {"r²SCAN": 1.8, "HSE06": 0.3, "DD-PBE0": 0.3, "HISS": -3.3, "HSE06, relaxed": 0.3}, "range_in_decades": 5.0, "H's_rate_over_D's": 2.6}, "400 °C": {"prefactor_THz": 620.0, "log10_of_the_rate_per_second": {"r²SCAN": 4.5, "HSE06": 3.4, "DD-PBE0": 3.3, "HISS": 0.6, "HSE06, relaxed": 3.3}, "range_in_decades": 3.9, "H's_rate_over_D's": 2.0}}}, {"hop": "from H on metal to a hydroxyl", "saddles_on_the_way": 1, "H_moves_Å": [2.44], "film's_change": {"furthest_move": "O by 0.49 Å"}, "saddle": {"its_unstable_mode_moves_most": "H", "hydrogen": [{"nearest_O_Å": 1.418, "next_O_Å": 2.48, "between_those_O_Å": 2.83, "nearest_O's_metals": "Zn at 1.97 Å (4 O), Zn at 1.98 Å (4 O), In at 2.08 Å (4 O)", "its_metals": "Zn at 1.91 Å (3 O), Zn at 2.00 Å (3 O), In at 2.42 Å (4 O)", "Bader_charge_e": 0.05}], "atoms_within_3.5_Å_of_the_moving_H_xyz": "H 0.00 0.00 0.00; O 1.10 0.48 0.75; Zn -1.59 0.65 -0.84; Zn -0.61 -1.72 -0.82; In -0.14 0.19 2.40; O -0.40 2.31 -0.79; O 1.07 -2.39 0.15; Zn 2.37 -1.03 0.71; Zn 1.37 2.32 0.09; O -0.60 -1.76 2.58; O -1.25 1.88 2.49; O -1.67 0.81 -2.81; Zn -0.18 2.06 -2.76", "imaginary_wavenumber_cm⁻¹": 1333}, "end": {"hydrogen_is": "a hydroxyl", "hydrogen": [{"nearest_O_Å": 0.98, "next_O_Å": 2.3, "between_those_O_Å": 2.81, "nearest_O's_metals": "Zn at 2.06 Å (4 O), Zn at 2.06 Å (4 O), In at 2.20 Å (4 O)", "Bader_charge_e": 0.57}], "trapped_electrons": {"of_the_highest_filled_level": "Zn with 3 O has 22% (and gains 0.59 e), Zn with 3 O has 15% (and gains 0.39 e), In with 4 O has 4% (and gains 0.13 e)", "closest_of_those_metals": "Zn–Zn at 2.52 Å, against 3.01 in the perfect film"}}, "end_over_the_start_eV": {"r²SCAN": 0.73, "HSE06": 0.79, "DD-PBE0": 0.8, "HISS": 1.08, "HSE06, relaxed": 0.73}, "barrier_eV": {"r²SCAN": 1.5, "HSE06": 1.59, "DD-PBE0": 1.6, "HISS": 1.85, "HSE06, relaxed": 1.54}, "barrier's_range_across_methods": {"eV": 0.35, "percent_of_their_mean": 22}, "zero-point_change_eV": -0.08, "rates": {"100 °C": {"prefactor_THz": 400.0, "log10_of_the_rate_per_second": {"r²SCAN": -5.7, "HSE06": -6.9, "DD-PBE0": -7.0, "HISS": -10.4, "HSE06, relaxed": -6.2}, "range_in_decades": 4.7, "H's_rate_over_D's": 4.8}, "250 °C": {"prefactor_THz": 110.0, "log10_of_the_rate_per_second": {"r²SCAN": -0.4, "HSE06": -1.3, "DD-PBE0": -1.4, "HISS": -3.8, "HSE06, relaxed": -0.8}, "range_in_decades": 3.4, "H's_rate_over_D's": 2.4}, "400 °C": {"prefactor_THz": 65.0, "log10_of_the_rate_per_second": {"r²SCAN": 2.6, "HSE06": 1.9, "DD-PBE0": 1.8, "HISS": 0.0, "HSE06, relaxed": 2.3}, "range_in_decades": 2.6, "H's_rate_over_D's": 1.9}}}]}], "note_on_the_runs": "A run of rough relaxations has up to four, with the time of all and the steps of the longest.", "run_times": ["rough r²SCAN relaxations of a search, in our DFT code, 9 runs (162 atoms): 336 to 486 s each on 8 vCPUs (AMD EPYC).", "rough r²SCAN bands, with their saddles and descents, in our DFT code, 17 runs (162 atoms): 450 to 1,975 s each on 8 vCPUs (AMD EPYC, Intel Xeon).", "r²SCAN saddle search and single point, in our DFT code, 3 runs (162 atoms): 175 to 438 s each on 8 vCPUs (AMD EPYC).", "single points in HSE06, DD-PBE0, HISS, with the search for lower states, in our DFT code, 6 runs (162 atoms): 36 to 39 s each on one H200.", "HSE06 saddle search and single point, in our DFT code, 3 runs (162 atoms): 27 to 43 s each on one H200.", "r²SCAN relaxation and single point, in our DFT code, 3 runs (162 atoms): 203 to 299 s each on 8 vCPUs (AMD EPYC).", "HSE06 relaxation and single point, in our DFT code, 3 runs (162 atoms): 20 to 23 s each on one H200.", "the whole cell's rough r²SCAN force constants, by finite differences, in our DFT code, 4 runs (162 atoms): 147 to 165 s each on one H200."]}